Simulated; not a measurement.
{"series": "The size of Au on a site of Si in crystals with a gap, at the charge +1", "what_changes": "the host", "about": "These values are gathered from the members' own records, and the series may have further members that aren't given here. A pair of members is compared in the methods that have both. The methods disagree on it if two put it in opposite orders, each by more than any stated margin, and it's otherwise too close to tell if one is within that margin. Signs are counted likewise. A percentage is null where the mean size is within the margin. Agreement between methods doesn't show that they're right.", "quantities": [{"quantity": "the relaxation volume with the Fermi level tied to the conduction band's edge, in Å³", "methods_and_checks": ["Plane-wave PAW DFT, from supercells' stresses, with each method on its own lattice. Against measurements, and as a share of their mean size, HSE06 missed the volumes of 12 dopants in Si, Ge, GaAs and diamond by 20% on average, the pressure shifts of 16 levels in Si, Ge, GaAs and InP by 19%, and the traceless dipoles of 6 defects in Si and diamond by 26%, with every clear sign right. Most of those levels' shifts are largely the band's own. No other host was checked, and so no oxide or nitride."], "members": [{"member": "3C-SiC", "HSE06": 7.5, "DD-r²SCAN": 7.8, "r²SCAN": 7.7}, {"member": "4H-SiC", "HSE06": 8.4, "DD-r²SCAN": 8.7, "r²SCAN": 8.7}, {"member": "SiGe ordered as zinc blende", "HSE06": 2.5, "DD-r²SCAN": 2.5, "r²SCAN": 2.6}, {"member": "silicon", "HSE06": -0.3, "DD-r²SCAN": -0.3, "r²SCAN": -0.3}, {"member": "α-quartz", "note": "This volume may depend on the supercell."}]}]}